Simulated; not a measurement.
{"series": "Thermal ALD on Al₃Ti(110) from Ti(C6H6)2", "what_changes": "the co-reactant", "about": "These values are gathered from the members' own records, and the series may have further members that aren't given here. A pair of members is compared in the methods that have both. The methods disagree on it if two put it in opposite orders, each by more than any stated margin, and it's otherwise too close to tell if one is within that margin. Signs are counted likewise. A percentage is null where the mean size is within the margin. Agreement between methods doesn't show that they're right.", "quantities": [{"quantity": "the width of the film's window of self-limited growth up to 400 °C, in K (25 for each temperature in it)", "methods_and_checks": ["Our own mean-field simulations of thermal ALD on one face of the film, every 25 °C from 50 to 650 °C, with rate constants from plane-wave DFT: rev-vdW-DF2's structures and vibrations, and each functional's single points. Doses are 10 Pa of the precursor for 2 s and 100 Pa of each co-reactant for 10 s. optB88-vdW is close kin to rev-vdW-DF2, and RPBE has no dispersion, which can give a molecule a false barrier to landing. The model has only the film's own surface and buries free carbon only where a quantity says so, so it can miss the decomposition that ends a real window. It assumes that by-products never return, so that an uphill cycle can run, that a dose of Si or B limits itself, and that just one layer of a compound film can react in a cycle, and mixes freely. It also assumes that H and a co-reactant's own species don't crowd the precursor's, though in DFT's layers they do. Many windows rest on that, so a note gives rev-vdW-DF2's value with shared crowding where it differs. Each cycle has its own list of steps, whose choice can change a carbon-bearing precursor's growth hundreds of times, and decide whether there is any. A full layer can jam, since a step's products need their whole size in it, which can give a false lack of growth. Growth can be very sensitive to those sizes: making one residue 7% smaller cut one cycle's a hundredfold, and giving fragments that differ only in H their own sizes, in place of one, moved some onsets by over 200 K, in several functionals alike. Growth counts as the film's where it's near its composition, the precursor doesn't go on depositing with its residues, and no one foreign solid stays favoured, with over one atom a nm² of its foreign elements on the face, through all the doses (in unlimited growth, the precursor's) of the last cycle, or of most of the last ones where they swing. One usually is after some dose, so a real film may be impure. Growth doesn't count as self-limited where a longer dose of the precursor, or of a co-reactant with Al or Zn, was found to raise the deposit steeply, to several layers. All four functionals put every checked deposition from a halide, a carbonyl or RuO4 too far uphill, by about half of its enthalpy's mean size, so a lack of growth, or etching, may be false even where they agree. This model missed our pass mark against published processes (70% of each outcome right, and temperatures within 50 K, better than guessing their median and 75% in order). So did an earlier version, whose cases guided its changes. It ran at its own doses, on flat faces, and is fitted to no case, but wasn't built blind to any. Growth counted, self-limited or not, at any temperature that the paper tried, unless one foreign solid stayed favoured. The figures are rev-vdW-DF2's. Its new cases are too few for a pass. Of 6 processes that grew the metal, it grew it in 3, but all of those are just old cases with one more dose. In 6 that grew an oxide or a nitride, it grew no metal, but nothing else either. For 7 precursors, its temperatures of decomposition were a mean 219 K from the published ones (42% of the absolute temperature; +162 K with its sign), or 120 K (23%; +40 K) if their carbon can become graphite, against 85 K for guessing their median. Many of the published ones are only upper bounds, and one is disputed. On the old cases, which are no test of the changes, it grew the metal in 19 of the 24 that did (RPBE in 4, and rev-vdW-DF2 in 2 if every adsorbate crowds every other), and wrongly in 3 of the 11 that didn't. It was off by 78 K (16%; +58 K) in 18 lowest reported temperatures of growth, against 47 K for guessing, and by 267 K (50%; +255 K) in 8 of decomposition, or 126 K (24%; +37 K) with graphite, against 86 K. Temperatures outside 50 to 650 °C count as those ends, and without graphite 9 of the 15 precursors didn't decompose below 650 °C. Most of the processes that grew the metal burn the ligands of Ru, Rh or Ir, and none confirms the model's growth from a chloride, or of a silicide or an aluminide. The model also missed our pass mark on published processes for Co, Cu, Ni, Pt, W and four nitrides, with no silicide or aluminide among them. They were listed beforehand, but the model was then changed after runs on closely related cycles, and a few weren't calculated. In rev-vdW-DF2 it grew the metal in 13 of 15 that did (7 if every adsorbate crowds every other, and 4 in RPBE), though two of those were only a Cu precursor's own decomposition. The count stayed at 13 until more of nitrogen's steps were added, which made it 14, but that came after these results had been seen, so the gain is no test. It grew the metal in just 2 of 12 more that had been set aside as poorer tests. It grew a conducting nitride in 2 of 10 that did, and only from 450 °C. Of 28 that gave an oxide, another nitride or nothing, it wrongly grew the conductor in 11 (4 with that crowding), and nothing in 14. With O₂ or O₃ as the only co-reactant, all 12 processes of Co, Cu, Ni and W really gave oxides, but it gave the metal in 7. It was off by a mean 122 K (23% of the absolute temperature; +89 K with its sign) in 11 lowest reported temperatures of growth, most of all on the nitrides, against 79 K for guessing their median. In 11 temperatures of decomposition, many only bounds and none on Cu or Ni, it was off by 264 K (51%; +264 K), or 135 K (26%; +84 K) with graphite, against 66 K. Those figures count as 650 °C the 2 that didn't grow below that, and the 7 that didn't decompose (1 with graphite)."], "members": [{"member": "Al(C2H5)3", "note": "The precursor's carbon has no sink in the model's main runs, so any that stays shuts the face, and limits the growth by assumption. A lack of deposition by the precursor alone, or a window's upper end, is therefore no sign that it's stable. In the other limit, if its carbon can also become graphite with no barrier, which may be too easy, the precursor alone first goes on depositing at 375 °C in rev-vdW-DF2. Only bare C atoms and chains become graphite, so any other fragments can jam the face, and delay that by over 100 K. Near or below the simulated amounts of C*, DFT's layers rebuild the face or react, so their saturation is unsure, and a real face may go on reacting.", "rev-vdW-DF2": 0.0, "r²SCAN+rVV10": 0.0, "optB88-vdW": 0.0, "RPBE": 0.0}, {"member": "Al(CH3)2Cl and then H2", "note": "The precursor's carbon has no sink in the model's main runs, so any that stays shuts the face, and limits the growth by assumption. A lack of deposition by the precursor alone, or a window's upper end, is therefore no sign that it's stable. In the other limit, if its carbon can also become graphite with no barrier, which may be too easy, the precursor alone first goes on depositing at 375 °C in rev-vdW-DF2. Only bare C atoms and chains become graphite, so any other fragments can jam the face, and delay that by over 100 K. ", "rev-vdW-DF2": 0.0, "r²SCAN+rVV10": 0.0, "optB88-vdW": 0.0, "RPBE": 0.0}, {"member": "Al(CH3)3", "note": "The precursor's carbon has no sink in the model's main runs, so any that stays shuts the face, and limits the growth by assumption. A lack of deposition by the precursor alone, or a window's upper end, is therefore no sign that it's stable. In the other limit, if its carbon can also become graphite with no barrier, which may be too easy, the precursor alone first goes on depositing at 375 °C in rev-vdW-DF2. Only bare C atoms and chains become graphite, so any other fragments can jam the face, and delay that by over 100 K. Near or below the simulated amounts of C*, DFT's layers rebuild the face or react, so their saturation is unsure, and a real face may go on reacting.", "rev-vdW-DF2": 0.0, "r²SCAN+rVV10": 0.0, "optB88-vdW": 0.0, "RPBE": 0.0}, {"member": "Al(CH3)3 and then H2", "note": "The precursor's carbon has no sink in the model's main runs, so any that stays shuts the face, and limits the growth by assumption. A lack of deposition by the precursor alone, or a window's upper end, is therefore no sign that it's stable. In the other limit, if its carbon can also become graphite with no barrier, which may be too easy, the precursor alone first goes on depositing at 375 °C in rev-vdW-DF2. Only bare C atoms and chains become graphite, so any other fragments can jam the face, and delay that by over 100 K. Near or below the simulated amounts of C*, DFT's layers rebuild the face or react, so their saturation is unsure, and a real face may go on reacting.", "rev-vdW-DF2": 0.0, "r²SCAN+rVV10": 0.0, "optB88-vdW": 0.0, "RPBE": 0.0}, {"member": "Al(CH3CH(CH2)CH3)3", "note": "The precursor's carbon has no sink in the model's main runs, so any that stays shuts the face, and limits the growth by assumption. A lack of deposition by the precursor alone, or a window's upper end, is therefore no sign that it's stable. In the other limit, if its carbon can also become graphite with no barrier, which may be too easy, the precursor alone first goes on depositing at 375 °C in rev-vdW-DF2. Only bare C atoms and chains become graphite, so any other fragments can jam the face, and delay that by over 100 K. ", "rev-vdW-DF2": 0.0, "r²SCAN+rVV10": 0.0, "optB88-vdW": 0.0, "RPBE": 0.0}, {"member": "Al(N(CH3)2)3 and then H2", "note": "The precursor's carbon has no sink in the model's main runs, so any that stays shuts the face, and limits the growth by assumption. A lack of deposition by the precursor alone, or a window's upper end, is therefore no sign that it's stable. In the other limit, if its carbon can also become graphite with no barrier, which may be too easy, the precursor alone first goes on depositing at 375 °C in rev-vdW-DF2. Only bare C atoms and chains become graphite, so any other fragments can jam the face, and delay that by over 100 K. Near or below the simulated amounts of C* and N*, DFT's layers rebuild the face or react, so their saturation is unsure, and a real face may go on reacting.", "rev-vdW-DF2": 0.0, "r²SCAN+rVV10": 0.0, "optB88-vdW": 0.0, "RPBE": 0.0}, {"member": "AlCl3 and then H2", "note": "The precursor's carbon has no sink in the model's main runs, so any that stays shuts the face, and limits the growth by assumption. A lack of deposition by the precursor alone, or a window's upper end, is therefore no sign that it's stable. In the other limit, if its carbon can also become graphite with no barrier, which may be too easy, the precursor alone first goes on depositing at 375 °C in rev-vdW-DF2. Only bare C atoms and chains become graphite, so any other fragments can jam the face, and delay that by over 100 K. In rev-vdW-DF2 at 325 to 400 °C a dose converts or removes nearly all of the main solid in the one layer within reach, so with a deeper reach it might go on. Near or below the simulated amounts of Cl*, DFT's layers rebuild the face or react, so their saturation is unsure, and a real face may go on reacting.", "rev-vdW-DF2": 0.0, "r²SCAN+rVV10": 0.0, "optB88-vdW": 0.0, "RPBE": 0.0}, {"member": "AlH(CH3)2", "note": "The precursor's carbon has no sink in the model's main runs, so any that stays shuts the face, and limits the growth by assumption. A lack of deposition by the precursor alone, or a window's upper end, is therefore no sign that it's stable. In the other limit, if its carbon can also become graphite with no barrier, which may be too easy, the precursor alone first goes on depositing at 375 °C in rev-vdW-DF2. Only bare C atoms and chains become graphite, so any other fragments can jam the face, and delay that by over 100 K. ", "rev-vdW-DF2": 0.0, "r²SCAN+rVV10": 0.0, "optB88-vdW": 0.0, "RPBE": 0.0}, {"member": "AlH3(N(CH3)3)", "note": "The precursor's carbon has no sink in the model's main runs, so any that stays shuts the face, and limits the growth by assumption. A lack of deposition by the precursor alone, or a window's upper end, is therefore no sign that it's stable. In the other limit, if its carbon can also become graphite with no barrier, which may be too easy, the precursor alone first goes on depositing at 375 °C in rev-vdW-DF2. Only bare C atoms and chains become graphite, so any other fragments can jam the face, and delay that by over 100 K.", "rev-vdW-DF2": 0.0, "r²SCAN+rVV10": 0.0, "optB88-vdW": 0.0, "RPBE": 0.0}, {"member": "AlI3 and then H2", "note": "The precursor's carbon has no sink in the model's main runs, so any that stays shuts the face, and limits the growth by assumption. A lack of deposition by the precursor alone, or a window's upper end, is therefore no sign that it's stable. In the other limit, if its carbon can also become graphite with no barrier, which may be too easy, the precursor alone first goes on depositing at 375 °C in rev-vdW-DF2. Only bare C atoms and chains become graphite, so any other fragments can jam the face, and delay that by over 100 K. In rev-vdW-DF2 at 350 to 400 °C a dose converts or removes nearly all of the main solid in the one layer within reach, so with a deeper reach it might go on.", "rev-vdW-DF2": 0.0, "r²SCAN+rVV10": 0.0, "optB88-vdW": 0.0, "RPBE": 0.0}], "agreement": {"margin": 25.0, "all methods but RPBE": {"on_each_member's_sign": {"agree": 0, "disagree": 0, "too_close_to_tell": 10}, "on_each_pair's_order": {"agree": 0, "disagree": 0, "too_close_to_tell": 45}}, "all methods": {"on_each_member's_sign": {"agree": 0, "disagree": 0, "too_close_to_tell": 10}, "on_each_pair's_order": {"agree": 0, "disagree": 0, "too_close_to_tell": 45}}, "r²SCAN+rVV10 against rev-vdW-DF2": {"on_each_member's_sign": {"agree": 0, "disagree": 0, "too_close_to_tell": 10}, "on_each_pair's_order": {"agree": 0, "disagree": 0, "too_close_to_tell": 45}, "mean_difference": 0.0, "mean_absolute_difference_as_percent_of_the_mean_size": null, "mean_absolute_difference_in_changes_between_members_as_percent_of_their_mean_size": null}, "optB88-vdW against rev-vdW-DF2": {"on_each_member's_sign": {"agree": 0, "disagree": 0, "too_close_to_tell": 10}, "on_each_pair's_order": {"agree": 0, "disagree": 0, "too_close_to_tell": 45}, "mean_difference": 0.0, "mean_absolute_difference_as_percent_of_the_mean_size": null, "mean_absolute_difference_in_changes_between_members_as_percent_of_their_mean_size": null}, "RPBE against rev-vdW-DF2": {"on_each_member's_sign": {"agree": 0, "disagree": 0, "too_close_to_tell": 10}, "on_each_pair's_order": {"agree": 0, "disagree": 0, "too_close_to_tell": 45}, "mean_difference": 0.0, "mean_absolute_difference_as_percent_of_the_mean_size": null, "mean_absolute_difference_in_changes_between_members_as_percent_of_their_mean_size": null}}}]}